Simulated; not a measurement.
{"property": "nucleation of a metal on a surface: a small cluster, flat against heaped", "metal": "Pt", "atoms": 6, "substrate": "bare GaN(10-10)", "series": ["Pt clusters on bare GaN(10-10), by the number of atoms", "Clusters of 6 atoms on bare GaN(10-10), by the metal", "Clusters of 6 Pt atoms, by the substrate"], "slab": "The slab was cut from the bulk crystal, with 4 bilayers and a bare, relaxed back. The lowest 2 are held. Its cell has 96 atoms.", "method": "Plane-wave PAW DFT, with a dipole correction, a 2×2 k-mesh and 0.03 eV of Gaussian smearing, from which the energies are extrapolated to none. r²SCAN+rVV10 (cutoff 570 eV) chose the structures. PBEsol (510 eV) and rev-vdW-DF2 (510 eV) relaxed those again wherever they give a value, with no wider search. All are on r²SCAN+rVV10's lattice. HSE06+D3(BJ) (510 eV) gives single points on r²SCAN+rVV10's structures. In the DFT code each final energy had a search for lower electronic states with collinear spins, which doesn't try every magnetic order. There is no spin–orbit, zero-point or thermal term, and no vibrations were calculated. The free atom is in each method's lowest state, which needn't be the real atom's.", "search": "The learned potentials PET-MAD-S v1.6.0 and PET-OMat-S v1.0.0 (with D3) and a third one relaxed 490 random, grown and altered starts, and any that split or came within 4.3 Å of its periodic image was dropped. r²SCAN+rVV10 at 450 eV on a 1×1 k-mesh shifted off Γ began to relax 22 of their low structures, and went on with 4, of which 2 had the full settings. A potential also chose some of the relaxations' steps, but every structure here ends on DFT's own forces (at most 0.06 eV/Å, or 0.08 in the other relaxed methods).", "definitions": "A cluster is heaped if an atom sits on top of others, or stands over 1.2 Å above one and clearly further from the slab, so an upright one counts. Any other is called flat, and can be tilted, puckered or even three-dimensional. Either may be a saddle. One under which a bond of the slab has parted counts apart, as reacted. Reactions, alloying and defects weren't searched for. But for their difference, the energies are of the lower of flat and heaped, and a positive binding is a gain.", "known_errors": "This method missed our own marks against measurements. In r²SCAN+rVV10, dimers' binding on metals had a median error of 47% (0.09 eV; always guessing the measured median gives 34%), too strong in 6 of 14, with the right sign in 10 of 11 changes over 0.1 eV. Lone atoms' binding, nearly all on metals, had a median error of 26% (0.53 eV; always guessing the measured median gives 15%), too strong in 21 of 26, with the right sign in 48 of 62 changes over 0.1 eV. Whether the flat cluster of six is the lower gave the observed wetting in 50 of 59 pairs, and wrongly said 'wets' in 9 and 'does not wet' in 0, while guessing that metals alone are wetted gets 50. No nitride, silica or passivated face was among these. A search of twice the effort from another seed, on 25 random pairs of this sort, ended over 0.1 eV lower for 8 of 129 structures and as much higher for 1 (by at most 1.2 eV, or 11% of that one's binding against free atoms). It found 6 forms that the first hadn't, and missed 3. With a denser mesh (and a metal one layer thicker) or a wider sheet, the binding per atom of 12 clusters of four against free atoms moved by at most 0.09 eV (2%). Heaped less flat moved by at most 0.11 eV (10% of its mean size), but for one case whose new search missed the lowest heap, by 2.0 eV.", "doubts": ["Some of these results are doubtful; see the notes after them."], "energies_eV": {"heaped less flat, for the whole cluster (positive if flat is lower)": {"r²SCAN+rVV10": -0.14, "PBEsol": -0.11, "rev-vdW-DF2": -0.08, "HSE06+D3(BJ)": -0.23}, "binding per atom, against lone adatoms": {"r²SCAN+rVV10": 0.93, "PBEsol": 1.04, "rev-vdW-DF2": 0.86, "HSE06+D3(BJ)": 0.82}, "binding of the last atom, against a lone adatom": {"r²SCAN+rVV10": 1.31, "PBEsol": 1.7, "rev-vdW-DF2": 1.31}, "energy per atom over the bulk metal": {"r²SCAN+rVV10": 1.1, "PBEsol": 1.15, "rev-vdW-DF2": 1.01}, "binding per atom, against free atoms": {"r²SCAN+rVV10": 5.01, "PBEsol": 5.27, "rev-vdW-DF2": 4.89, "HSE06+D3(BJ)": 4.63}, "binding against two clusters, of 4 and 2 atoms": {"r²SCAN+rVV10": 2.11, "PBEsol": 2.37, "rev-vdW-DF2": 2.03, "HSE06+D3(BJ)": 2.09}, "binding against two clusters, of 3 and 3 atoms": {"r²SCAN+rVV10": 2.33, "PBEsol": 2.7, "rev-vdW-DF2": 2.28}}, "agreement_on_the_sign": {"heaped less flat, for the whole cluster (positive if flat is lower)": "all 4 methods agree", "binding per atom, against lone adatoms": "all 4 methods agree"}, "structures_in_r²SCAN+rVV10": {"surface_cell_ang": [[10.85, 0.0], [-4.94, 9.09]], "flat": {"shape": "planar", "raised_atoms": 0, "distances_between_neighbours_ang": [2.51, 2.52, 2.62, 2.63, 2.68, 2.69, 2.71, 2.8, 2.8], "each_atom's_nearest_in_the_slab_ang": ["N 2.09", "Ga 2.61, Ga 2.75", "Ga 2.61, Ga 2.73", "N 2.10", "N 2.10", "N 1.94"], "heights_over_the_clean_slab's_highest_atom_but_H_ang": [1.59, 2.17, 2.16, 1.61, 1.61, 1.58], "largest_move_of_a_slab_atom_but_H_ang": 0.5, "bader_charge_e": -0.63, "atoms'_Hirshfeld_moments_muB": [0.0, 0.0, 0.0, 0.0, 0.0, 0.0], "moment_of_the_cell_muB": 0.0, "highest_filled_and_lowest_empty_level_on_the_mesh_from_the_vacuum_eV": [-5.44, -4.7], "binding_within_the_cluster_lifted_off_and_frozen_eV": 18.15, "binding_of_that_frozen_cluster_to_the_slab_eV": 11.76, "distance_to_its_periodic_image_ang": 5.7, "atoms_from_its_middle_ang": ["Pt 0.73 -1.34 -0.20", "Pt 0.82 1.28 0.39", "Pt -1.54 0.01 0.37", "Pt -1.47 -2.55 -0.17", "Pt 2.95 -0.15 -0.18", "Pt -1.48 2.75 -0.21"], "nearest_slab_atoms_ang": ["N -1.13 2.09 -2.00", "N 1.42 -2.61 -1.71", "N 4.13 -1.00 -1.69", "N -1.42 -4.01 -1.68", "Ga 2.48 1.78 -1.74", "Ga -2.85 -1.12 -1.75", "Ga -0.20 0.36 -1.83", "Ga -2.58 4.74 -1.65", "Ga -0.31 -2.70 -2.67", "Ga 2.43 -1.21 -2.67", "Ga 0.08 3.39 -2.69", "Ga -2.89 1.78 -2.69", "N 1.49 0.48 -2.82", "N -1.22 -0.99 -2.82", "N -3.86 0.47 -1.77", "N 1.71 3.49 -1.77", "Ga 5.29 0.32 -2.56", "Ga -3.16 -4.26 -2.55"]}, "heaped": {"shape": "three-dimensional", "raised_atoms": 1, "distances_between_neighbours_ang": [2.49, 2.51, 2.57, 2.57, 2.58, 2.6, 2.61, 2.62, 2.87, 3.21], "each_atom's_nearest_in_the_slab_ang": ["N 2.09, Ga 2.41", "N 2.08", "N 2.11", "N 2.14, Ga 2.40", "Ga 3.87", "Ga 2.44"], "heights_over_the_clean_slab's_highest_atom_but_H_ang": [1.96, 1.69, 1.68, 1.93, 3.5, 2.16], "largest_move_of_a_slab_atom_but_H_ang": 0.4, "bader_charge_e": -0.43, "atoms'_Hirshfeld_moments_muB": [0.0, 0.0, 0.0, 0.0, 0.0, 0.0], "moment_of_the_cell_muB": 0.0, "highest_filled_and_lowest_empty_level_on_the_mesh_from_the_vacuum_eV": [-5.3, -4.24], "binding_within_the_cluster_lifted_off_and_frozen_eV": 18.24, "binding_of_that_frozen_cluster_to_the_slab_eV": 11.82, "distance_to_its_periodic_image_ang": 6.1, "atoms_from_its_middle_ang": ["Pt 0.79 2.30 -0.20", "Pt 2.32 -0.50 -0.47", "Pt 0.05 -1.58 -0.47", "Pt -1.30 0.93 -0.23", "Pt 0.60 0.21 1.35", "Pt -2.46 -1.36 0.01"], "nearest_slab_atoms_ang": ["N 3.24 -1.39 -2.11", "N 0.80 3.11 -2.13", "N 0.41 -2.88 -2.10", "N -1.99 1.56 -2.15", "Ga -1.05 -0.17 -2.34", "Ga 1.71 1.32 -2.19", "Ga -3.80 -1.48 -2.03", "Ga 1.55 -1.59 -3.06", "N -2.19 -1.45 -3.17", "N 0.64 0.09 -3.20", "Ga -1.31 -3.14 -2.99", "Ga -0.90 2.90 -2.95", "Ga 4.42 -0.08 -2.98"]}}, "states_in_HSE06+D3(BJ)": {"flat": {"moment_of_the_cell_muB": 0.0, "highest_filled_and_lowest_empty_level_on_the_mesh_from_the_vacuum_eV": [-5.77, -4.27]}, "heaped": {"moment_of_the_cell_muB": 0.0, "highest_filled_and_lowest_empty_level_on_the_mesh_from_the_vacuum_eV": [-5.64, -3.75]}, "clean slab": {"band_edges_from_the_vacuum_on_a_2x2_mesh_through_Gamma_eV": [-6.27, -3.46]}, "D3's_part_of_heaped_less_flat_which_can_jump_with_coordination_eV": 0.25}, "lone_adatom": {"binding_against_the_free_atom_eV": {"r²SCAN+rVV10": 4.08, "PBEsol": 4.23, "rev-vdW-DF2": 4.04, "HSE06+D3(BJ)": 3.81}, "in_r²SCAN+rVV10": {"each_atom's_nearest_in_the_slab_ang": ["N 1.96"], "heights_over_the_clean_slab's_highest_atom_but_H_ang": [1.57], "largest_move_of_a_slab_atom_but_H_ang": 0.34, "bader_charge_e": -0.15, "atoms'_Hirshfeld_moments_muB": [0.0], "moment_of_the_cell_muB": 0.0, "highest_filled_and_lowest_empty_level_on_the_mesh_from_the_vacuum_eV": [-5.45, -3.86]}}, "free_atom's_unpaired_electrons": {"r²SCAN+rVV10": 2.0, "PBEsol": 2.0, "rev-vdW-DF2": 2.0, "HSE06+D3(BJ)": 2.0}, "bulk_metal_cohesive_energy_eV": {"r²SCAN+rVV10": 6.11, "PBEsol": 6.41, "rev-vdW-DF2": 5.9}, "clean_slab_in_r²SCAN+rVV10": {"band_edges_from_the_vacuum_on_a_2x2_mesh_through_Gamma_eV": [-5.87, -3.91]}, "other_runs": "Those of the lone adatom, the clean slab and the other references are in this pair's record of two atoms, and each smaller cluster's in its own.", "notes_on_the_results": {"doubts": ["With 5 and 6 Pt a learned potential gave a lower structure that came too near its periodic image, such as an endless chain, so a larger cell may hold a lower and longer shape.", "The program questioned the state or energy of the free atom in PBEsol (fractionally_occupied_shell) and the free atom in rev-vdW-DF2 (fractionally_occupied_shell)."]}, "run_times": ["relaxations with a learned potential, and not DFT, 5 runs (102 atoms): 1 to 23 s each on one shared H100.", "search for a cluster's structures on the learned potential PET-MAD-S v1.6.0 (102 atoms): 414 s on 8 vCPUs (AMD EPYC).", "search for a cluster's structures on the learned potential PET-OMat-S v1.0.0 (102 atoms): 360 s on 8 vCPUs (Intel Xeon).", "r²SCAN+rVV10 points of a first look at a cluster, in the DFT code, 9 runs (102 atoms): 104 to 349 s each on 8 vCPUs (AMD EPYC, AMD EPYC 9755, Intel Xeon).", "r²SCAN+rVV10 points of a first look at a cluster (first steps chosen on PET-MAD-S v1.6.0, corrected to them), in the DFT code, 6 runs (102 atoms): 107 to 305 s each on 8 vCPUs (AMD EPYC, AMD EPYC 9755, Intel Xeon).", "r²SCAN+rVV10 points of a first look at a cluster (first steps chosen on PET-OMat-S v1.0.0, corrected to them), in the DFT code, 7 runs (102 atoms): 125 to 335 s each on 8 vCPUs (AMD EPYC, AMD EPYC 9755, Intel Xeon).", "r²SCAN+rVV10 points that relax a cluster (first steps chosen on PET-OMat-S v1.0.0, corrected to them), in the DFT code, 2 runs (102 atoms): 38 to 78 s each on 8 vCPUs (AMD EPYC).", "r²SCAN+rVV10 points that relax a cluster (first steps chosen on PET-MAD-S v1.6.0, corrected to them), in the DFT code (102 atoms): 309 s on 8 vCPUs (Intel Xeon).", "r²SCAN+rVV10 points that relax a cluster, in the DFT code (102 atoms): 53 s on 8 vCPUs (AMD EPYC 9755).", "r²SCAN+rVV10 points that relax a cluster, with the search for lower states (first steps chosen on PET-OMat-S v1.0.0, corrected to them), in the DFT code (102 atoms): 566 s on 16 vCPUs (AMD EPYC).", "r²SCAN+rVV10 points that relax a cluster, with the search for lower states, in the DFT code (102 atoms): 436 s on 16 vCPUs (AMD EPYC).", "PBEsol points that relax a cluster, with the search for lower states (first steps chosen on PET-OMat-S v1.0.0, corrected to them), in the DFT code (102 atoms): 154 s on 16 vCPUs (AMD EPYC).", "rev-vdW-DF2 points that relax a cluster, with the search for lower states (first steps chosen on PET-OMat-S v1.0.0, corrected to them), in the DFT code (102 atoms): 348 s on 16 vCPUs (Intel Xeon).", "HSE06+D3(BJ) single point of a cluster on its slab, with the search for lower states, in the DFT code, 2 runs (102 atoms): 1,750 to 4,495 s each on 32 vCPUs (AMD EPYC 9755, Intel Xeon).", "r²SCAN+rVV10 single points of a cluster lifted off its slab, with the search for lower states, in the DFT code, 2 runs (6 atoms): 572 to 1,083 s each on 8 vCPUs (AMD EPYC 9755, Intel Xeon).", "PBEsol points that relax a cluster, with the search for lower states, in the DFT code (102 atoms): 235 s on 16 vCPUs (AMD EPYC).", "rev-vdW-DF2 points that relax a cluster, with the search for lower states, in the DFT code (102 atoms): 207 s on 16 vCPUs (AMD EPYC)."]}